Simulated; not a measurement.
{"material": "F-43m AlSb(110) on P4₂/mnm NiF₂(110)", "family": "junctions of semiconductors and insulators", "design": {"substrate": "NiF2", "film": "AlSb", "fit": 1}, "method": "One abrupt interface between two stoichiometric slabs in vacuum, at 0 K, with the film strained to the substrate. Indices are on the axes of each space group's standard setting. Each crystal was relaxed beforehand in r²SCAN+rVV10 in VASP. The learned potential PET-MAD ranked its faces and endings, and with D3 chose the arrangement, and but for magnetic metals and some other magnets set the film's thinning and inner displacements and each slab's far face, which DFT holds as they are. r²SCAN+rVV10 in our DFT code (PAW, 480 eV, dipole correction) relaxed up to 6 Å on each side of the interface, and the same atoms of each slab alone, for up to three pairs of endings. The values are those of the pair with the highest work of separation less the cost of its two cuts, which is the potential's less what the bare slabs gain in DFT. Band edges are those of the unstrained bulk crystals in HSE06, plus any spin–orbit shift from r²SCAN in VASP, lined up by the atoms' potentials in each slab's middle, and followed to the interface along any field there.", "check_against_measurements": {"summary": "The valence offsets were compared with published measurements on 103 pairs, whatever face was measured, and the conduction offsets on 40, many of them derived from measured gaps. They were 0.91 and 0.93 eV off (root mean square). Half of the valence offsets were within 0.38 eV, but 19 missed by over 1 eV, and the worst by 3.9 eV. Sorted afterwards, those with a face that is said to be made neutral by a partly filled plane, or with a warning of a field, did no better than predicting no change, and those with a gap of over 6 eV were about 1.2 eV off. The work and the dipole are unchecked. About a fifth of the library was added after this comparison: most of its magnets, ordered alloys and semimetals, every crystal of over 24 atoms, and those with Pr, Nd or a noble gas.", "properties": {"valence offset": {"bar": "missed, with a mean error in a change of 0.92 eV, against a bar of 0.35 and 1.76 for predicting no change", "least_change_taken_as_resolved": "0.95 eV"}, "conduction offset": {"bar": "missed, with a mean error in a change of 0.70 eV, against a bar of 0.35 and 1.42 for predicting no change", "least_change_taken_as_resolved": "0.95 eV"}}}, "known_limit": "Our DFT code often warns that a k-mesh, which is shifted off Γ, lacks the crystal's symmetry. For 107 bulk crystals with that warning, the HSE06 gaps were within 0.1 eV of VASP's. Its effect on the slabs is untested.", "warnings": ["HSE06 can miss a magnet's gap by over 1 eV. It makes those of iron(III)'s and chromium(III)'s oxides too wide, and those of manganese(II)'s compounds too narrow.", "Nothing tests how far the two crystals would react in time, or whether this interface could be grown. Other faces, endings or oxygen contents can give very different values."], "substrate": {"formula": "NiF2", "space_group": "P4_2/mnm", "lattice_lengths_A": [4.618, 4.618, 3.058], "face": "(110)", "cells_in_the_ending": 1, "outer_planes_before_relaxing": "F, Ni₂F₂ at 1.3 Å, F at 2.6 Å", "on_the_relaxed_bare_face": "each element's outermost atom lies at a depth of 0.0 Å for F and 1.2 Å for Ni", "space_group_note": "The group is that without the spins. The cell was relaxed in a magnetic order of lower symmetry.", "hse06_gap_eV": 5.99, "r2scan_rvv10_gap_without_spin_orbit_coupling_eV": 3.04, "spin_orbit_coupling_included": false, "bare_ionisation_energy_eV": 9.32, "bare_electron_affinity_eV": 3.34}, "film": {"formula": "AlSb", "space_group": "F-43m", "lattice_lengths_A": [6.165, 6.165, 6.165], "face": "(110)", "cells_in_the_ending": 1, "outer_planes_before_relaxing": "AlSb, AlSb at 2.2 Å", "on_the_relaxed_bare_face": "each element's outermost atom lies at a depth of 0.0 Å for Sb and 0.8 Å for Al", "note": "The lattice lengths are the unstrained crystal's, and the bare levels the strained film's.", "hse06_gap_eV": 1.55, "r2scan_rvv10_gap_without_spin_orbit_coupling_eV": 1.45, "spin_orbit_coupling_included": true, "bare_ionisation_energy_eV": 5.04, "bare_electron_affinity_eV": 3.48}, "fit": "3 cells of AlSb(110) on 4 of NiF₂(110), with [001] along [001], in 79.9 Å² and 210 atoms; the film is strained by −0.1% and −0.8% in the plane and +0.4% along its normal", "values": {"valence_offset_eV": 3.78, "conduction_offset_eV": -0.65, "work_of_separation_J_per_m2": 0.6, "shortest_distance_across_A": 1.83, "interface_dipole_eV": -0.51, "alignment": "straddling (type I), with the lower conduction edge in AlSb and the higher valence edge in AlSb"}, "standard_errors": {}, "definitions": {"valence_offset_eV": "The film's valence edge less the substrate's.", "conduction_offset_eV": "The film's conduction edge less the substrate's.", "work_of_separation_J_per_m2": "The energy to part the interface into two relaxed slabs, with the film still strained.", "shortest_distance_across_A": "The shortest distance between an atom of the substrate and one of the film.", "interface_dipole_eV": "How far joining raises the film's levels against the substrate's, from where a common vacuum level puts them."}, "search": ["the learned potential PET-MAD, with D3's dispersion, relaxed 32 placings, and has a work of separation of 0.36 J/m² for this one", "NiF₂ ends, before relaxing and in one cell of its face, in F, Ni₂F₂ at 1.3 Å, F at 2.6 Å", "AlSb ends, before relaxing and in one cell of its face, in AlSb, AlSb at 2.2 Å", "the potential has no spin, and was given Mg in place of Ni"], "other_endings": [], "bonding": "shortest distance across 1.83 Å (Al–F, the film's atom first); contacts within 1.17 times their covalent radii and 0.7 Å of both atoms' shortest: Al–F 2.5 per nm² at 1.83 Å, Sb–Ni 1.3 per nm² at 2.78 Å", "magnetism": ["bulk NiF₂ is antiferromagnetic, with 1.7 µB on Ni, which came lowest from 7 collinear starts in VASP's r²SCAN before it was relaxed, by 14 meV for each magnetic atom; longer and non-collinear orders weren't tried, and the real crystal's may differ", "in our DFT code's spheres, which differ from VASP's, its magnetic atoms nearest the interface have 1.6 to 1.7 µB on Ni, against 1.7 µB on Ni at the bare face; inside the slab they have 1.7 µB on Ni", "NiF₂'s cells are counted as magnetic ones, and its slab's moments needn't cancel", "with spins started as in the bulk, the joined cell has −0.1 µB, and its parts 0.0"], "moments_of_the_structures_atoms_bohr_magnetons": [-0.09, 1.66, -1.68, 0.04, 0.04, -0.02, -0.02, 1.7, -1.69, 0.03, 0.03, -0.04, -0.04, 1.7, -1.7, 0.04, 0.04, -0.04, -0.04, 1.7, -1.7, 0.04, 0.04, -0.03, -0.04, 1.7, -1.7, 0.03, 0.04, -0.02, -0.03, 1.62, -1.68, 0.03, 0.03, -0.05, -0.09, 1.66, -1.68, 0.04, 0.04, -0.02, -0.02, 1.7, -1.69, 0.03, 0.03, -0.04, -0.04, 1.7, -1.7, 0.04, 0.04, -0.04, -0.04, 1.7, -1.7, 0.04, 0.04, -0.03, -0.03, 1.7, -1.7, 0.04, 0.03, -0.02, -0.03, 1.64, -1.68, 0.03, 0.03, -0.05, -0.09, 1.66, -1.68, 0.04, 0.04, -0.02, -0.02, 1.7, -1.69, 0.03, 0.03, -0.04, -0.04, 1.7, -1.7, 0.04, 0.04, -0.03, -0.04, 1.7, -1.7, 0.04, 0.04, -0.04, -0.04, 1.69, -1.7, 0.04, 0.04, -0.04, -0.05, 1.62, -1.68, 0.03, 0.03, -0.09, -0.09, 1.66, -1.68, 0.04, 0.04, -0.02, -0.02, 1.7, -1.69, 0.03, 0.03, -0.04, -0.04, 1.7, -1.7, 0.04, 0.04, -0.03, -0.04, 1.7, -1.7, 0.04, 0.04, -0.04, -0.03, 1.69, -1.69, 0.04, 0.04, -0.05, -0.05, 1.61, -1.68, 0.03, 0.03, -0.09, 0.0, 0.0, 0.0, 0.0, 0.0, 0.0, 0.0, 0.0, 0.0, 0.0, 0.0, 0.0, 0.0, 0.0, 0.0, 0.0, 0.0, 0.01, 0.01, 0.01, 0.0, 0.06, 0.0, 0.0, 0.0, 0.0, 0.0, 0.0, 0.0, 0.0, 0.0, 0.0, 0.0, 0.0, 0.0, 0.0, 0.0, 0.0, 0.0, 0.0, 0.0, 0.01, 0.0, 0.02, 0.0, 0.0, 0.0, 0.0, 0.0, 0.0, 0.0, 0.0, 0.0, 0.0, 0.0, 0.0, 0.0, 0.0, 0.0, 0.0, 0.0, 0.01, 0.0, 0.01, 0.0, 0.02], "structure": {"cell_A": [[6.116, 0.0, 0.0], [0.0, 13.063, 0.0], [0.0, 0.0, 56.0]], "symbols": "F Ni Ni F F F F Ni Ni F F F F Ni Ni F F F F Ni Ni F F F F Ni Ni F F F F Ni Ni F F F F Ni Ni F F F F Ni Ni F F F F Ni Ni F F F F Ni Ni F F F F Ni Ni F F F F Ni Ni F F F F Ni Ni F F F F Ni Ni F F F F Ni Ni F F F F Ni Ni F F F F Ni Ni F F F F Ni Ni F F F F Ni Ni F F F F Ni Ni F F F F Ni Ni F F F F Ni Ni F F F F Ni Ni F F F F Ni Ni F F F Al Sb Al Sb Al Sb Al Sb Al Sb Al Sb Al Sb Al Sb Al Sb Al Sb Al Sb Al Sb Al Sb Al Sb Al Sb Al Sb Al Sb Al Sb Al Sb Al Sb Al Sb Al Sb Al Sb Al Sb Al Sb Al Sb Al Sb Al Sb Al Sb Al Sb Al Sb Al Sb Al Sb", "substrate_atoms": 144, "positions_from_the_learned_potential_A": [[6.12, 0.0, 6.54], [6.12, 3.27, 7.93], [1.53, 13.06, 7.68], [1.53, 2.04, 7.72], [1.53, 4.5, 7.72], [0.0, 13.06, 9.08], [6.12, 3.27, 9.84], [0.0, 13.06, 11.05], [1.53, 3.26, 11.13], [1.53, 5.24, 11.09], [1.53, 1.29, 11.08], [0.0, 3.27, 12.37], [0.0, 0.0, 13.06], [0.0, 3.27, 14.35], [1.53, 0.0, 14.35], [1.53, 1.98, 14.35], [1.53, 4.55, 14.35], [0.0, 0.0, 15.64], [0.0, 3.27, 16.32], [0.0, 0.0, 17.61], [1.53, 3.27, 17.61], [1.53, 5.24, 17.61], [1.53, 1.29, 17.61], [0.0, 3.27, 18.9], [0.0, 0.0, 19.59], [6.11, 3.26, 20.88], [1.54, 13.06, 20.85], [1.52, 1.97, 20.91], [1.53, 4.54, 20.91], [6.09, 13.06, 22.14], [6.09, 3.2, 22.93], [6.11, 0.0, 24.04], [1.58, 3.3, 24.09], [1.47, 5.26, 23.94], [1.49, 1.28, 24.18], [6.1, 3.67, 25.58], [6.12, 6.53, 6.54], [6.12, 9.8, 7.93], [1.53, 6.53, 7.68], [1.53, 8.57, 7.72], [1.53, 11.03, 7.72], [0.0, 6.53, 9.08], [6.12, 9.8, 9.84], [0.0, 6.53, 11.05], [1.53, 9.8, 11.13], [1.53, 11.77, 11.09], [1.53, 7.82, 11.08], [0.0, 9.8, 12.37], [0.0, 6.53, 13.06], [0.0, 9.8, 14.35], [1.53, 6.53, 14.35], [1.53, 8.51, 14.35], [1.53, 11.09, 14.35], [0.0, 6.53, 15.64], [0.0, 9.8, 16.32], [0.0, 6.53, 17.61], [1.53, 9.8, 17.61], [1.53, 11.77, 17.61], [1.53, 7.82, 17.61], [0.0, 9.8, 18.9], [0.0, 6.53, 19.59], [6.11, 9.8, 20.87], [1.54, 6.53, 20.85], [1.53, 8.52, 20.92], [1.52, 11.1, 20.9], [6.09, 6.53, 22.05], [6.09, 9.88, 22.93], [0.0, 6.53, 23.94], [1.58, 9.77, 24.09], [1.49, 11.8, 24.19], [1.47, 7.81, 23.94], [6.09, 9.4, 25.59], [3.06, 0.0, 6.54], [3.06, 3.27, 7.93], [4.59, 13.06, 7.68], [4.59, 2.04, 7.72], [4.59, 4.5, 7.72], [3.06, 13.06, 9.08], [3.06, 3.27, 9.84], [3.06, 13.06, 11.05], [4.59, 3.26, 11.13], [4.59, 5.24, 11.09], [4.59, 1.29, 11.08], [3.06, 3.27, 12.37], [3.06, 0.0, 13.06], [3.06, 3.27, 14.35], [4.59, 0.0, 14.35], [4.59, 1.98, 14.35], [4.59, 4.55, 14.35], [3.06, 0.0, 15.64], [3.06, 3.27, 16.32], [3.06, 0.0, 17.61], [4.59, 3.27, 17.61], [4.59, 5.24, 17.61], [4.59, 1.29, 17.61], [3.06, 3.27, 18.9], [3.06, 0.0, 19.59], [3.07, 3.26, 20.85], [4.58, 13.06, 20.83], [4.6, 1.96, 20.87], [4.59, 4.54, 20.9], [3.09, 13.06, 22.22], [3.1, 3.17, 22.81], [3.05, 0.01, 24.2], [4.56, 3.33, 24.19], [4.63, 5.3, 24.12], [4.63, 1.27, 24.38], [3.04, 3.57, 25.27], [3.06, 6.53, 6.54], [3.06, 9.8, 7.93], [4.59, 6.53, 7.68], [4.59, 8.57, 7.72], [4.59, 11.03, 7.72], [3.06, 6.53, 9.08], [3.06, 9.8, 9.84], [3.06, 6.53, 11.05], [4.59, 9.8, 11.13], [4.59, 11.77, 11.09], [4.59, 7.82, 11.08], [3.06, 9.8, 12.37], [3.06, 6.53, 13.06], [3.06, 9.8, 14.35], [4.59, 6.53, 14.35], [4.59, 8.51, 14.35], [4.59, 11.09, 14.35], [3.06, 6.53, 15.64], [3.06, 9.8, 16.32], [3.06, 6.53, 17.61], [4.59, 9.8, 17.61], [4.59, 11.77, 17.61], [4.59, 7.82, 17.61], [3.06, 9.8, 18.9], [3.06, 6.53, 19.59], [3.06, 9.8, 20.85], [4.57, 6.53, 20.83], [4.59, 8.52, 20.9], [4.6, 11.1, 20.87], [3.08, 6.53, 22.15], [3.1, 9.91, 22.81], [3.03, 6.54, 24.15], [4.57, 9.74, 24.19], [4.62, 11.8, 24.39], [4.63, 7.77, 24.11], [3.04, 9.49, 25.26], [0.8, 4.35, 48.66], [2.05, 6.53, 49.46], [3.34, 6.53, 47.12], [4.89, 4.35, 46.98], [0.33, 4.35, 44.81], [1.88, 6.52, 44.86], [3.37, 6.51, 42.65], [4.91, 4.34, 42.65], [0.32, 4.34, 40.46], [1.85, 6.51, 40.46], [3.37, 6.51, 38.27], [4.91, 4.34, 38.27], [0.32, 4.34, 36.08], [1.85, 6.51, 36.08], [3.37, 6.51, 33.89], [4.91, 4.34, 33.89], [0.26, 4.41, 31.63], [1.91, 6.52, 31.62], [3.32, 6.52, 29.28], [4.94, 4.38, 29.35], [0.61, 4.15, 27.29], [1.91, 6.54, 27.0], [0.8, 8.71, 48.66], [2.05, 10.88, 49.46], [3.34, 10.88, 47.12], [4.89, 8.71, 46.98], [0.33, 8.7, 44.81], [1.88, 10.88, 44.86], [3.37, 10.87, 42.65], [4.91, 8.69, 42.65], [0.32, 8.69, 40.46], [1.85, 10.87, 40.46], [3.37, 10.87, 38.27], [4.91, 8.69, 38.27], [0.32, 8.69, 36.08], [1.85, 10.87, 36.08], [3.37, 10.87, 33.89], [4.91, 8.69, 33.89], [0.27, 8.63, 31.63], [1.82, 10.8, 31.76], [3.37, 10.79, 29.6], [4.94, 8.67, 29.35], [0.6, 8.91, 27.3], [2.02, 11.13, 27.41], [0.8, 13.06, 48.66], [2.05, 2.17, 49.46], [3.34, 2.18, 47.12], [4.89, 13.06, 46.98], [0.33, 13.05, 44.81], [1.88, 2.17, 44.86], [3.37, 2.16, 42.65], [4.91, 13.04, 42.65], [0.32, 13.05, 40.46], [1.85, 2.16, 40.46], [3.37, 2.16, 38.27], [4.91, 13.04, 38.27], [0.32, 13.05, 36.08], [1.85, 2.16, 36.08], [3.37, 2.16, 33.89], [4.91, 13.04, 33.89], [0.4, 13.05, 31.79], [1.81, 2.24, 31.77], [3.36, 2.25, 29.6], [4.72, 13.06, 29.87], [0.65, 0.0, 28.34], [2.03, 1.94, 27.4]], "relaxed_positions_A": [[6.12, 0.0, 6.54], [6.12, 3.27, 7.93], [1.53, 13.06, 7.68], [1.53, 2.04, 7.72], [1.53, 4.5, 7.72], [0.0, 13.06, 9.08], [6.12, 3.27, 9.84], [0.0, 13.06, 11.05], [1.53, 3.26, 11.13], [1.53, 5.24, 11.09], [1.53, 1.29, 11.08], [0.0, 3.27, 12.37], [0.0, 0.0, 13.06], [0.0, 3.27, 14.35], [1.53, 0.0, 14.35], [1.53, 1.98, 14.35], [1.53, 4.55, 14.35], [0.0, 0.0, 15.64], [0.0, 3.27, 16.32], [0.0, 0.0, 17.61], [1.53, 3.27, 17.61], [1.53, 5.24, 17.61], [1.53, 1.29, 17.61], [0.0, 3.27, 18.9], [0.0, 0.0, 19.59], [6.11, 3.26, 20.89], [1.54, 13.06, 20.9], [1.52, 1.97, 20.88], [1.53, 4.54, 20.9], [6.1, 13.06, 22.18], [6.09, 3.17, 22.9], [6.09, -0.0, 24.15], [1.55, 3.29, 24.11], [1.48, 5.24, 23.92], [1.48, 1.28, 24.18], [6.08, 3.66, 25.57], [6.12, 6.53, 6.54], [6.12, 9.8, 7.93], [1.53, 6.53, 7.68], [1.53, 8.57, 7.72], [1.53, 11.03, 7.72], [0.0, 6.53, 9.08], [6.12, 9.8, 9.84], [0.0, 6.53, 11.05], [1.53, 9.8, 11.13], [1.53, 11.77, 11.09], [1.53, 7.82, 11.08], [0.0, 9.8, 12.37], [0.0, 6.53, 13.06], [0.0, 9.8, 14.35], [1.53, 6.53, 14.35], [1.53, 8.51, 14.35], [1.53, 11.09, 14.35], [0.0, 6.53, 15.64], [0.0, 9.8, 16.32], [0.0, 6.53, 17.61], [1.53, 9.8, 17.61], [1.53, 11.77, 17.61], [1.53, 7.82, 17.61], [0.0, 9.8, 18.9], [0.0, 6.53, 19.59], [6.11, 9.81, 20.89], [1.54, 6.53, 20.89], [1.52, 8.52, 20.9], [1.52, 11.09, 20.88], [6.09, 6.53, 22.12], [6.09, 9.89, 22.9], [0.0, 6.53, 24.06], [1.55, 9.76, 24.11], [1.48, 11.78, 24.19], [1.48, 7.82, 23.91], [6.09, 9.4, 25.58], [3.06, 0.0, 6.54], [3.06, 3.27, 7.93], [4.59, 13.06, 7.68], [4.59, 2.04, 7.72], [4.59, 4.5, 7.72], [3.06, 13.06, 9.08], [3.06, 3.27, 9.84], [3.06, 13.06, 11.05], [4.59, 3.26, 11.13], [4.59, 5.24, 11.09], [4.59, 1.29, 11.08], [3.06, 3.27, 12.37], [3.06, 0.0, 13.06], [3.06, 3.27, 14.35], [4.59, 0.0, 14.35], [4.59, 1.98, 14.35], [4.59, 4.55, 14.35], [3.06, 0.0, 15.64], [3.06, 3.27, 16.32], [3.06, 0.0, 17.61], [4.59, 3.27, 17.61], [4.59, 5.24, 17.61], [4.59, 1.29, 17.61], [3.06, 3.27, 18.9], [3.06, 0.0, 19.59], [3.06, 3.26, 20.87], [4.57, 13.06, 20.89], [4.59, 1.97, 20.87], [4.59, 4.54, 20.89], [3.07, 13.06, 22.23], [3.08, 3.16, 22.82], [3.03, 0.0, 24.3], [4.57, 3.32, 24.16], [4.6, 5.29, 24.14], [4.59, 1.28, 24.37], [3.06, 3.61, 25.29], [3.06, 6.53, 6.54], [3.06, 9.8, 7.93], [4.59, 6.53, 7.68], [4.59, 8.57, 7.72], [4.59, 11.03, 7.72], [3.06, 6.53, 9.08], [3.06, 9.8, 9.84], [3.06, 6.53, 11.05], [4.59, 9.8, 11.13], [4.59, 11.77, 11.09], [4.59, 7.82, 11.08], [3.06, 9.8, 12.37], [3.06, 6.53, 13.06], [3.06, 9.8, 14.35], [4.59, 6.53, 14.35], [4.59, 8.51, 14.35], [4.59, 11.09, 14.35], [3.06, 6.53, 15.64], [3.06, 9.8, 16.32], [3.06, 6.53, 17.61], [4.59, 9.8, 17.61], [4.59, 11.77, 17.61], [4.59, 7.82, 17.61], [3.06, 9.8, 18.9], [3.06, 6.53, 19.59], [3.06, 9.81, 20.87], [4.57, 6.53, 20.87], [4.59, 8.52, 20.89], [4.59, 11.09, 20.86], [3.08, 6.53, 22.18], [3.08, 9.9, 22.82], [3.0, 6.53, 24.28], [4.57, 9.74, 24.17], [4.59, 11.78, 24.37], [4.61, 7.77, 24.13], [3.05, 9.45, 25.29], [0.82, 4.36, 48.57], [2.07, 6.53, 49.38], [3.37, 6.54, 47.04], [4.91, 4.36, 46.9], [0.36, 4.35, 44.73], [1.9, 6.53, 44.77], [3.4, 6.52, 42.56], [4.93, 4.34, 42.56], [0.34, 4.34, 40.37], [1.87, 6.52, 40.37], [3.4, 6.52, 38.19], [4.93, 4.34, 38.19], [0.34, 4.34, 36.0], [1.87, 6.52, 36.0], [3.4, 6.52, 33.81], [4.93, 4.34, 33.81], [0.3, 4.41, 31.56], [1.94, 6.52, 31.51], [3.37, 6.52, 29.18], [4.98, 4.37, 29.26], [0.64, 4.13, 27.21], [1.93, 6.52, 26.85], [0.82, 8.71, 48.57], [2.07, 10.89, 49.38], [3.37, 10.89, 47.04], [4.91, 8.71, 46.9], [0.36, 8.71, 44.73], [1.9, 10.88, 44.77], [3.4, 10.87, 42.56], [4.93, 8.7, 42.56], [0.34, 8.7, 40.37], [1.87, 10.87, 40.37], [3.4, 10.87, 38.19], [4.93, 8.7, 38.19], [0.34, 8.7, 36.0], [1.87, 10.87, 36.0], [3.4, 10.87, 33.81], [4.93, 8.7, 33.81], [0.3, 8.63, 31.56], [1.84, 10.8, 31.67], [3.41, 10.81, 29.54], [4.98, 8.67, 29.26], [0.63, 8.91, 27.22], [2.1, 11.11, 27.3], [0.82, 13.07, 48.57], [2.07, 2.18, 49.38], [3.37, 2.18, 47.04], [4.91, 13.07, 46.9], [0.36, 13.06, 44.73], [1.9, 2.17, 44.77], [3.4, 2.17, 42.56], [4.93, 13.05, 42.56], [0.34, 13.05, 40.37], [1.87, 2.16, 40.37], [3.4, 2.17, 38.19], [4.93, 13.05, 38.19], [0.34, 13.05, 36.0], [1.87, 2.16, 36.0], [3.4, 2.17, 33.81], [4.93, 13.05, 33.81], [0.43, 13.05, 31.72], [1.85, 2.24, 31.67], [3.41, 2.23, 29.53], [4.79, 13.05, 29.76], [0.66, -0.01, 28.15], [2.1, 1.92, 27.29]], "largest_force_eV_per_A": 0.06}, "run_times": ["structure search with the learned potential PET-MAD and D3 (210 atoms): 550 s on 16 vCPUs (AMD EPYC).", "r²SCAN+rVV10 potentials and edges of a bulk crystal in our DFT code, 2 runs (2 to 6 atoms): 6 to 8 s each on 16 vCPUs (AMD EPYC).", "HSE06 band edges of a bulk crystal in our DFT code, 2 runs (2 to 6 atoms): 15 to 16 s each on 16 vCPUs (AMD EPYC, Intel Xeon).", "r²SCAN+rVV10 relaxation of a slab in our DFT code, 2 runs (210 atoms): 1,446 to 3,688 s each on 60 vCPUs (AMD EPYC, Intel Xeon).", "r²SCAN+rVV10 single point of a slab in our DFT code (210 atoms): 412 s on 60 vCPUs (AMD EPYC).", "r²SCAN+rVV10 relaxation of a slab in our DFT code, 2 runs (66 to 144 atoms): 113 to 1,226 s each on 16 vCPUs (AMD EPYC, Intel Xeon).", "r²SCAN+rVV10 single point of a slab in our DFT code, 2 runs (66 to 144 atoms): 32 to 217 s each on 16 vCPUs (AMD EPYC)."]}